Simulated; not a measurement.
{"material": "P-4m2 Ga₂AsP(100) [zincblende (110)] on P4/nmm SnO(001)", "family": "junctions of semiconductors and insulators", "design": {"substrate": "SnO", "film": "Ga2AsP", "fit": 1}, "method": "One abrupt interface between two stoichiometric slabs in vacuum, at 0 K, with the film strained to the substrate. Indices are on the axes of each space group's standard setting. Each crystal was relaxed beforehand in r²SCAN+rVV10 in VASP. The learned potential PET-MAD ranked its faces and endings, and with D3 chose the arrangement, and but for magnetic metals and some other magnets set the film's thinning and inner displacements and each slab's far face, which DFT holds as they are. r²SCAN+rVV10 in our DFT code (PAW, 480 eV, dipole correction) relaxed up to 6 Å on each side of the interface, and the same atoms of each slab alone, for up to three pairs of endings. The values are those of the pair with the highest work of separation less the cost of its two cuts, which is the potential's less what the bare slabs gain in DFT. Band edges are those of the unstrained bulk crystals in HSE06, plus any spin–orbit shift from r²SCAN in VASP, lined up by the atoms' potentials in each slab's middle, and followed to the interface along any field there.", "check_against_measurements": {"summary": "The valence offsets were compared with published measurements on 103 pairs, whatever face was measured, and the conduction offsets on 40, many of them derived from measured gaps. They were 0.91 and 0.93 eV off (root mean square). Half of the valence offsets were within 0.38 eV, but 19 missed by over 1 eV, and the worst by 3.9 eV. Sorted afterwards, those with a face that is said to be made neutral by a partly filled plane, or with a warning of a field, did no better than predicting no change, and those with a gap of over 6 eV were about 1.2 eV off. The work and the dipole are unchecked. About a fifth of the library was added after this comparison: most of its magnets, ordered alloys and semimetals, every crystal of over 24 atoms, and those with Pr, Nd or a noble gas.", "properties": {"valence offset": {"bar": "missed, with a mean error in a change of 0.92 eV, against a bar of 0.35 and 1.76 for predicting no change", "least_change_taken_as_resolved": "0.95 eV"}, "conduction offset": {"bar": "missed, with a mean error in a change of 0.70 eV, against a bar of 0.35 and 1.42 for predicting no change", "least_change_taken_as_resolved": "0.95 eV"}}}, "warnings": ["Under this face, Ga₂AsP's ordered cell has planes with unlike shares of As and P, where a random alloy's are alike. So its bare levels and the values belong to this ordering and ending, and needn't be the alloy's.", "Ga₂AsP is a small ordered cell, which stands for a crystal whose mixed atoms are usually disordered. Its gap and band edges may differ from a random one's by a few tenths of an eV.", "Nothing tests how far the two crystals would react in time, or whether this interface could be grown. Other faces, endings or oxygen contents can give very different values."], "caution": "Some of these results are doubtful; see the notes after them.", "substrate": {"formula": "SnO", "space_group": "P4/nmm", "lattice_lengths_A": [3.797, 3.797, 4.771], "face": "(001)", "cells_in_the_ending": 1, "outer_planes_before_relaxing": "Sn, O₂ at 1.2 Å, Sn at 2.3 Å", "on_the_relaxed_bare_face": "each element's outermost atom lies at a depth of 0.0 Å for Sn and 1.2 Å for O", "hse06_gap_eV": 0.24, "r2scan_rvv10_gap_without_spin_orbit_coupling_eV": -0.01, "spin_orbit_coupling_included": true, "bare_ionisation_energy_eV": 4.37, "bare_electron_affinity_eV": 4.13}, "film": {"formula": "Ga2AsP", "space_group": "P-4m2", "lattice_lengths_A": [3.912, 3.912, 5.561], "face": "(100)", "cells_in_the_ending": 1, "outer_planes_before_relaxing": "GaP, GaAs at 2.0 Å", "on_the_relaxed_bare_face": "each element's outermost atom lies at a depth of 0.0 Å for P, 0.6 Å for Ga and 2.1 Å for As", "note": "The lattice lengths are the unstrained crystal's, and the bare levels the strained film's.", "hse06_gap_eV": 1.76, "r2scan_rvv10_gap_without_spin_orbit_coupling_eV": 1.45, "spin_orbit_coupling_included": true, "bare_ionisation_energy_eV": 5.4, "bare_electron_affinity_eV": 3.64}, "fit": "2 cells of Ga₂AsP(100) on 3 of SnO(001), with [010] along [100], in 43.3 Å² and 108 atoms; the film is strained by +2.4% and −2.9% in the plane and −0.3% along its normal", "values": {"valence_offset_eV": -0.18, "conduction_offset_eV": 1.33, "work_of_separation_J_per_m2": 0.52, "shortest_distance_across_A": 2.73, "interface_dipole_eV": 0.84, "alignment": "straddling (type I), with the lower conduction edge in SnO and the higher valence edge in SnO"}, "standard_errors": {}, "definitions": {"valence_offset_eV": "The film's valence edge less the substrate's.", "conduction_offset_eV": "The film's conduction edge less the substrate's.", "work_of_separation_J_per_m2": "The energy to part the interface into two relaxed slabs, with the film still strained.", "shortest_distance_across_A": "The shortest distance between an atom of the substrate and one of the film.", "interface_dipole_eV": "How far joining raises the film's levels against the substrate's, from where a common vacuum level puts them."}, "search": ["the learned potential PET-MAD, with D3's dispersion, relaxed 32 placings of 2 pairs of endings, and has a work of separation of 0.51 J/m² for this one", "SnO ends, before relaxing and in one cell of its face, in Sn, O₂ at 1.2 Å, Sn at 2.3 Å", "Ga₂AsP ends, before relaxing and in one cell of its face, in GaP, GaAs at 2.0 Å", "Ga₂AsP's indices are on its ordered cell's axes, and its (100) is the (110) face of its parent zincblende"], "other_endings": ["in the same DFT with Ga₂AsP ending in GaAs, GaP at 2.0 Å, which ranks 0.08 J/m² behind: valence offset −0.28 eV, conduction offset +1.23 eV, dipole +0.74 eV and work of separation 0.44 J/m², with a bare ionisation energy of 5.39 eV for Ga₂AsP and Ga–Sn nearest across (its joined cell's furthest atom, of Ga, moved 0.50 Å)"], "bonding": "shortest distance across 2.73 Å (Ga–Sn, the film's atom first); contacts within 1.17 times their covalent radii and 0.7 Å of both atoms' shortest: Ga–Sn 4.6 per nm² at 2.73–2.82 Å", "structure": {"cell_A": [[3.797, 0.0, 0.0], [0.0, 11.392, 0.0], [0.0, 0.0, 60.48]], "symbols": "Sn O O Sn Sn O O Sn Sn O O Sn Sn O O Sn Sn O O Sn Sn O O Sn Sn O O Sn Sn O O Sn Sn O O Sn Sn O O Sn Sn O O Sn Sn O O Sn Sn O O Sn Sn O O Sn Sn O O Sn Ga As Ga P Ga As Ga P Ga As Ga P Ga As Ga P Ga As Ga P Ga As Ga P Ga As Ga P Ga As Ga P Ga As Ga P Ga As Ga P Ga As Ga P Ga As Ga P", "substrate_atoms": 60, "positions_from_the_learned_potential_A": [[3.79, 1.9, 7.37], [3.79, 0.0, 8.53], [1.89, 1.9, 8.54], [1.89, 0.0, 9.69], [0.0, 1.9, 12.28], [0.0, 0.0, 13.43], [1.9, 1.9, 13.43], [1.9, 0.0, 14.58], [0.0, 1.9, 17.05], [0.0, 0.0, 18.2], [1.9, 1.9, 18.2], [1.9, 0.0, 19.35], [0.0, 1.9, 21.82], [0.0, 0.0, 22.97], [1.9, 1.9, 22.97], [1.9, 0.0, 24.12], [0.01, 1.92, 26.92], [0.01, 11.34, 27.79], [1.9, 1.91, 28.11], [1.9, 11.27, 29.07], [3.79, 5.7, 7.37], [3.79, 3.8, 8.53], [1.89, 5.7, 8.54], [1.89, 3.8, 9.69], [0.0, 5.7, 12.28], [0.0, 3.8, 13.43], [1.9, 5.7, 13.43], [1.9, 3.8, 14.58], [0.0, 5.7, 17.05], [0.0, 3.8, 18.2], [1.9, 5.7, 18.2], [1.9, 3.8, 19.35], [0.0, 5.7, 21.82], [0.0, 3.8, 22.97], [1.9, 5.7, 22.97], [1.9, 3.8, 24.12], [0.01, 5.63, 26.92], [0.01, 3.82, 28.2], [1.9, 5.71, 28.11], [1.9, 3.81, 29.26], [3.79, 9.5, 7.37], [3.79, 7.6, 8.53], [1.89, 9.5, 8.54], [1.89, 7.6, 9.69], [0.0, 9.49, 12.28], [0.0, 7.59, 13.43], [1.9, 9.49, 13.43], [1.9, 7.59, 14.58], [0.0, 9.49, 17.05], [0.0, 7.59, 18.2], [1.9, 9.49, 18.2], [1.9, 7.59, 19.35], [0.0, 9.49, 21.82], [0.0, 7.59, 22.97], [1.9, 9.49, 22.97], [1.9, 7.59, 24.12], [0.0, 9.57, 26.52], [0.0, 7.62, 27.85], [1.9, 9.43, 27.56], [1.9, 7.79, 28.87], [0.0, 10.56, 52.36], [1.9, 3.64, 53.11], [1.91, 2.35, 51.0], [0.01, 0.95, 50.85], [0.01, 10.96, 48.91], [1.91, 3.76, 48.97], [1.91, 2.35, 46.99], [0.01, 0.95, 46.99], [0.01, 10.98, 45.04], [1.91, 3.79, 45.04], [1.91, 2.35, 43.09], [0.01, 0.95, 43.08], [0.01, 10.98, 41.13], [1.91, 3.79, 41.14], [1.91, 2.35, 39.19], [0.01, 0.95, 39.18], [0.01, 10.98, 37.23], [1.91, 3.79, 37.24], [1.91, 2.26, 35.34], [0.01, 0.87, 35.25], [0.01, 11.01, 33.15], [1.91, 3.84, 33.54], [1.91, 2.39, 31.68], [0.01, 1.09, 31.28], [0.0, 4.87, 52.36], [1.9, 9.34, 53.11], [1.91, 8.05, 51.0], [0.01, 6.65, 50.85], [0.01, 5.26, 48.91], [1.91, 9.46, 48.97], [1.91, 8.04, 46.99], [0.01, 6.64, 46.99], [0.01, 5.28, 45.04], [1.91, 9.49, 45.04], [1.91, 8.04, 43.09], [0.01, 6.64, 43.08], [0.01, 5.28, 41.13], [1.91, 9.49, 41.14], [1.91, 8.04, 39.19], [0.01, 6.64, 39.18], [0.01, 5.28, 37.23], [1.91, 9.49, 37.24], [1.91, 8.11, 35.23], [0.01, 6.71, 35.34], [0.01, 5.29, 33.47], [1.91, 9.48, 33.16], [1.91, 7.61, 31.56], [0.01, 6.28, 31.39]], "relaxed_positions_A": [[3.79, 1.9, 7.37], [3.79, 0.0, 8.53], [1.89, 1.9, 8.54], [1.89, 0.0, 9.69], [0.0, 1.9, 12.28], [0.0, 0.0, 13.43], [1.9, 1.9, 13.43], [1.9, 0.0, 14.58], [0.0, 1.9, 17.05], [0.0, 0.0, 18.2], [1.9, 1.9, 18.2], [1.9, 0.0, 19.35], [0.0, 1.9, 21.82], [0.0, 0.0, 22.97], [1.9, 1.9, 22.97], [1.9, 0.0, 24.12], [0.0, 1.91, 26.89], [0.0, 11.34, 27.75], [1.9, 1.91, 28.07], [1.9, 11.28, 29.06], [3.79, 5.7, 7.37], [3.79, 3.8, 8.53], [1.89, 5.7, 8.54], [1.89, 3.8, 9.69], [0.0, 5.7, 12.28], [0.0, 3.8, 13.43], [1.9, 5.7, 13.43], [1.9, 3.8, 14.58], [0.0, 5.7, 17.05], [0.0, 3.8, 18.2], [1.9, 5.7, 18.2], [1.9, 3.8, 19.35], [0.0, 5.7, 21.82], [0.0, 3.8, 22.97], [1.9, 5.7, 22.97], [1.9, 3.8, 24.12], [0.0, 5.62, 26.87], [0.0, 3.82, 28.16], [1.9, 5.7, 28.07], [1.9, 3.82, 29.24], [3.79, 9.5, 7.37], [3.79, 7.6, 8.53], [1.89, 9.5, 8.54], [1.89, 7.6, 9.69], [0.0, 9.49, 12.28], [0.0, 7.59, 13.43], [1.9, 9.49, 13.43], [1.9, 7.59, 14.58], [0.0, 9.49, 17.05], [0.0, 7.59, 18.2], [1.9, 9.49, 18.2], [1.9, 7.59, 19.35], [0.0, 9.49, 21.82], [0.0, 7.59, 22.97], [1.9, 9.49, 22.97], [1.9, 7.59, 24.12], [0.0, 9.55, 26.5], [0.0, 7.6, 27.81], [1.9, 9.4, 27.52], [1.9, 7.77, 28.84], [0.0, 10.57, 52.36], [1.9, 3.65, 53.11], [1.91, 2.36, 51.01], [0.01, 0.96, 50.86], [0.01, 10.97, 48.91], [1.91, 3.77, 48.97], [1.91, 2.36, 46.99], [0.01, 0.96, 46.99], [0.01, 10.99, 45.04], [1.91, 3.8, 45.04], [1.91, 2.36, 43.09], [0.01, 0.96, 43.09], [0.01, 10.99, 41.14], [1.91, 3.8, 41.14], [1.91, 2.36, 39.19], [0.01, 0.96, 39.19], [0.01, 10.99, 37.24], [1.91, 3.8, 37.24], [1.91, 2.27, 35.35], [0.01, 0.88, 35.25], [0.01, 11.02, 33.18], [1.91, 3.85, 33.53], [1.91, 2.39, 31.67], [0.01, 1.09, 31.28], [0.0, 4.88, 52.36], [1.9, 9.35, 53.11], [1.91, 8.06, 51.01], [0.01, 6.66, 50.86], [0.01, 5.27, 48.91], [1.91, 9.47, 48.97], [1.91, 8.05, 46.99], [0.01, 6.65, 46.99], [0.01, 5.29, 45.04], [1.91, 9.5, 45.04], [1.91, 8.05, 43.09], [0.01, 6.65, 43.09], [0.01, 5.29, 41.14], [1.91, 9.5, 41.14], [1.91, 8.05, 39.19], [0.01, 6.65, 39.19], [0.01, 5.29, 37.24], [1.91, 9.5, 37.24], [1.91, 8.11, 35.24], [0.01, 6.72, 35.33], [0.01, 5.3, 33.47], [1.91, 9.49, 33.17], [1.91, 7.62, 31.57], [0.01, 6.28, 31.37]], "largest_force_eV_per_A": 0.078}, "notes_on_the_results": {"warnings": ["r²SCAN all but closes SnO's gap, so its edges are less sure."]}, "run_times": ["structure search with the learned potential PET-MAD and D3 (108 atoms): 165 s on 16 vCPUs (AMD EPYC).", "r²SCAN+rVV10 potentials and edges of a bulk crystal in our DFT code, 2 runs (4 atoms): 7 s each on 16 vCPUs (Intel Xeon).", "HSE06 band edges of a bulk crystal in our DFT code, 2 runs (4 atoms): 6 to 8 s each on 16 vCPUs (AMD EPYC).", "r²SCAN+rVV10 relaxation of a slab in our DFT code, 5 runs (48 to 108 atoms): 50 to 275 s each on 16 vCPUs (Intel Xeon).", "r²SCAN+rVV10 single point of a slab in our DFT code, 5 runs (48 to 108 atoms): 63 to 260 s each on 16 vCPUs (AMD EPYC, Intel Xeon)."]}